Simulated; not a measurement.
{"subject": "Diffusion of P along the Σ3 (111)[1-10] symmetric tilt boundary of Mo (bcc)", "series": ["Solutes and the host's own atoms diffusing along the Σ3 (111)[1-10] symmetric tilt boundary of Mo (bcc), in which the moving element changes", "Diffusion of P along grain boundaries of Mo (bcc), in which the boundary changes", "Diffusion of P along the Σ3 (111)[1-10] symmetric tilt boundary of metals, in which the host changes"], "method": "Plane-wave PAW r²SCAN, at a cutoff of 450 eV, with no spin–orbit coupling, zero-point energy, tunnelling or entropy. The periodic cell has 120 sites and one defect, 8.9 Å from its images. Its size is fixed, as are the atoms at its second boundary, 13.9 Å away. The perfect crystal's cell has 128 sites, and meshes that are about as dense. A learned potential proposed the defect's forms and the hops between them, some of several atoms at once, within about 4.5 Å of the boundary. An optimiser of ours then relaxed on r²SCAN's forces the forms that might be lowest, and the forms and saddles of the lowest routes, aiming at 0.03 eV/Å, on 6 k-points and with a Gaussian smearing of 0.25 eV. Those runs had no spin. Hops in which atoms pass from site to site in a ring round the cell were left out. Each relaxed hop was traced from end to end, in steps that move no atom by more than about 1 Å, so a short one may have no points but its ends and its top. No frequencies were calculated. Each energy is a single point on 30 k-points, with a search for lower electronic states, extrapolated from a smearing of 0.15 eV. There the program solves a few k-points and interpolates to the rest, and the search's trials take a coarser mesh. The other methods are such single points on r²SCAN's deciding structures, on 30 k-points, scaled to their own volume of Mo: PBEsol (300 eV, lengths × 0.9932) and RPBE (300 eV, lengths × 1.008). Lengths, charges and moments are r²SCAN's. A route is a chain of hops that carries P on without end, at least partly along the named direction, and its migration barrier is its highest point over that defect's lowest form. A guest and its vacancy or extra atom travel together, within about half the cell's width, so routes on which they part are left out. Each activation energy counts from the lowest state in its own cell, so where the boundary binds the mover it can have a higher one than the crystal and still carry more. An activation energy adds the cost of forming that defect from the lowest state of P in the same cell, with the host's atoms taken from or given to the perfect crystal.", "known_errors": "In random cases without a gap, a second search, twice as hard and on another potential, changed the easiest direction's value by 0.03 eV on average (2% of the mean value), and by over 0.1 eV in 4 of 32, and the other direction's by 0.02 eV on average (1% of the mean value), and by over 0.1 eV in 3 of 32. In tests, mostly of metals' grain boundaries, a new search in a cell of about twice the area changed the easiest direction's value by 0.15 eV on average (8% of the mean value), and by over 0.1 eV in 7 of 12, and the other direction's by 0.13 eV on average (6% of the mean value), and by over 0.1 eV in 3 of 11. One ordered boundary or interface at 0 K isn't a real one, which is more disordered and has many routes.", "lab_check": "This sort missed its lab check, of activation energies in metals. Differences between guests in one metal were off by 0.41 eV, or 148% of their measured size. Differences between metals' self-diffusion were off by 0.50 eV, or 54% of their measured size. Most guests' measurements are of the triple product, which includes segregation, and were compared with the route's top over the guest in the perfect crystal. The median of three of our higher-energy boundaries stood for a polycrystal. Each was taken in its easiest direction, though a real polycrystal needs the harder ones too.", "clean_boundary": {"method": "r²SCAN", "crystal": "bcc", "sigma": 3, "disorientation_deg": 60.0, "energy_J_m2": 2.026, "excess_volume_A": 0.26, "work_of_separation_J_m2": 4.41, "roomiest_hole_radius_A": 2.1, "roomiest_hole_radius_in_the_bulk_A": 1.76, "repeat_in_coincidence_cells": 1, "found_by": "A search of 2,861 trials on interatomic potentials, ranked by the learned PET-MAD, varied the grains' slide, the boundary's number of atoms and its repeat, at the crystal's composition. r²SCAN relaxed the lowest candidates, and this is the lowest of those that ended soundly, or the simplest that ties with it. Another form lies within 3% of its energy."}, "in_the_perfect_crystal": [{"defect": "P on a site", "searched": {"PET-MAD": {"starts": 5, "forms": 1}, "r²SCAN": {"forms": 1}}, "forms": [{"form": "A", "P": {"neighbours_A": {"Mo": [2.72, 2.72, 2.72, 2.72, 2.72, 2.72, 2.72, 2.72, 3.14, 3.14, 3.14, 3.14, 3.14, 3.14]}, "next_atom_beyond_those_A": 4.45, "Voronoi_volume_A3": 15.5, "from_the_nearest_Mo_site_A": 0.0, "Bader_charge_e": -1.04}, "over_the_lowest_form_eV": {"r²SCAN": 0.0}}], "lowest_form_over_the_lowest_state_of_P_here_eV": {"r²SCAN": 0.0, "PBEsol": 0.0, "RPBE": 0.0}}, {"defect": "P in place of Mo, with one Mo vacancy", "searched": {"PET-MAD": {"starts": 25, "forms": 6, "paths": 16}, "r²SCAN": {"forms": 2, "paths": 2}}, "forms": [{"form": "A", "P": {"neighbours_A": {"Mo": [2.65, 2.65, 2.66, 2.78, 2.78, 2.79, 2.88, 2.99, 2.99, 3.0, 3.25, 3.25, 3.25]}, "next_atom_beyond_those_A": 4.29, "Voronoi_volume_A3": 17.2, "from_the_nearest_Mo_site_A": 0.19, "Bader_charge_e": -0.99}, "emptiest_Mo_site_before_it_was_emptied": {"neighbours_A": {"Mo": [2.73, 2.73, 2.73, 2.73, 2.73, 2.73, 2.73, 2.73, 3.15, 3.15, 3.15, 3.15, 3.15, 3.15]}, "next_atom_beyond_those_A": 4.46, "Voronoi_volume_A3": 15.6}, "nearest_atom_to_that_site_now_A": 2.54, "P_to_that_A": 2.54, "over_the_lowest_form_eV": {"r²SCAN": 0.0}}, {"form": "B", "P": {"neighbours_A": {"Mo": [2.66, 2.66, 2.66, 2.66, 2.76, 2.76, 2.77, 2.77, 3.12, 3.13, 3.13, 3.13, 3.23]}, "next_atom_beyond_those_A": 4.37, "Voronoi_volume_A3": 15.7, "from_the_nearest_Mo_site_A": 0.08, "Bader_charge_e": -1.08}, "emptiest_Mo_site_before_it_was_emptied": {"neighbours_A": {"Mo": [2.73, 2.73, 2.73, 2.73, 2.73, 2.73, 2.73, 2.73, 3.15, 3.15, 3.15, 3.15, 3.15, 3.15]}, "next_atom_beyond_those_A": 4.46, "Voronoi_volume_A3": 15.6}, "nearest_atom_to_that_site_now_A": 2.7, "P_to_that_A": 3.07, "over_the_lowest_form_eV": {"r²SCAN": 0.15}}], "lowest_form_over_the_lowest_state_of_P_here_eV": {"r²SCAN": 2.67, "PBEsol": 2.69, "RPBE": 2.44}, "main_hops": [{"hop": 1, "between_forms": ["A", "A"], "atoms_that_move_A": [["P", 2.36]], "P_at_the_top": {"neighbours_A": {"Mo": [2.58, 2.58, 2.58, 2.58, 2.58, 2.59]}, "next_atom_beyond_those_A": 3.43, "Voronoi_volume_A3": 18.7, "Bader_charge_e": -0.85}, "top_over_its_two_ends_eV": {"r²SCAN": [0.28, 0.28]}, "top_over_the_lowest_form_eV": {"r²SCAN": 0.28}}, {"hop": 2, "between_forms": ["A", "B"], "atoms_that_move_A": [["Mo", 2.67]], "Mo_at_the_top": {"neighbours_A": {"Mo": [2.62, 2.62, 2.72, 2.73, 2.74], "P": [2.62]}, "next_atom_beyond_those_A": 3.14, "Voronoi_volume_A3": 19.2, "Bader_charge_e": 0.23}, "top_over_its_two_ends_eV": {"r²SCAN": [1.37, 1.22]}, "top_over_the_lowest_form_eV": {"r²SCAN": 1.37}}], "lowest_route_in_any_direction": {"hops_in_a_repeat": 5, "repeat_A": 2.74, "highest_hop": 2, "migration_barrier_eV": {"r²SCAN": 1.37, "PBEsol": 1.21, "RPBE": 1.18}}}, {"defect": "P as an interstitial, or on a site beside an interstitial Mo atom", "searched": {"PET-MAD": {"starts": 39, "forms": 2, "paths": 25}, "r²SCAN": {"forms": 1, "paths": 1}}, "forms": [{"form": "A", "P": {"neighbours_A": {"Mo": [2.16, 2.16, 2.31, 2.31, 2.31, 2.31]}, "next_atom_beyond_those_A": 3.55, "Voronoi_volume_A3": 11.5, "from_the_nearest_Mo_site_A": 1.58, "Bader_charge_e": -1.06}, "over_the_lowest_form_eV": {"r²SCAN": 0.0}}], "lowest_form_over_the_lowest_state_of_P_here_eV": {"r²SCAN": 3.84, "PBEsol": 4.06, "RPBE": 3.55}, "main_hops": [{"hop": 1, "between_forms": ["A", "A"], "atoms_that_move_A": [["P", 1.57]], "P_at_the_top": {"neighbours_A": {"Mo": [2.19, 2.2, 2.2, 2.21, 2.74, 2.76, 2.78, 2.81]}, "next_atom_beyond_those_A": 3.65, "Voronoi_volume_A3": 12.1, "Bader_charge_e": -0.94}, "top_over_its_two_ends_eV": {"r²SCAN": [0.38, 0.38]}, "top_over_the_lowest_form_eV": {"r²SCAN": 0.38}}], "lowest_route_in_any_direction": {"hops_in_a_repeat": 2, "repeat_A": 3.15, "highest_hop": 1, "migration_barrier_eV": {"r²SCAN": 0.38, "PBEsol": 0.3, "RPBE": 0.31}}}], "structures": {"of": "P as an interstitial, or on a site beside an interstitial Mo atom, at the boundary, relaxed in r²SCAN", "cell_A": [[8.9117, 0.0, 0.0], [4.4559, 7.7178, 0.0], [0.0, 0.0, 27.8113]], "boundary_at_z_A": 13.91, "symbols": "Mo Mo Mo Mo Mo Mo Mo Mo Mo Mo Mo Mo Mo Mo Mo Mo Mo Mo Mo Mo Mo Mo Mo Mo Mo Mo Mo Mo Mo Mo Mo Mo Mo Mo Mo Mo Mo Mo Mo Mo Mo Mo Mo Mo Mo Mo Mo Mo Mo Mo Mo Mo Mo Mo Mo Mo Mo Mo Mo Mo Mo Mo Mo Mo Mo Mo Mo Mo Mo Mo Mo Mo Mo Mo Mo Mo Mo Mo Mo Mo Mo Mo Mo Mo Mo Mo Mo Mo Mo Mo Mo Mo Mo Mo Mo Mo Mo Mo Mo Mo Mo Mo Mo Mo Mo Mo Mo Mo Mo Mo Mo Mo Mo Mo Mo Mo Mo Mo Mo Mo P", "lowest_form_A": [[3.34, 1.93, 0.01], [1.06, 0.78, 1.22], [5.52, 3.34, 1.92], [5.62, 3.09, 25.91], [1.17, 0.51, 26.6], [5.57, 5.79, 0.01], [3.29, 4.64, 1.22], [7.74, 7.2, 1.92], [7.85, 6.95, 25.91], [3.4, 4.37, 26.6], [7.8, 1.93, 0.01], [5.51, 0.78, 1.22], [9.97, 3.34, 1.92], [10.08, 3.09, 25.91], [5.63, 0.51, 26.6], [10.03, 5.79, 0.01], [7.74, 4.64, 1.22], [12.2, 7.2, 1.92], [12.31, 6.95, 25.91], [7.85, 4.37, 26.6], [3.29, 2.06, 2.84], [1.07, 0.76, 3.77], [5.52, 3.34, 4.65], [3.29, 2.04, 5.56], [1.07, 0.75, 6.47], [5.53, 3.32, 7.37], [3.3, 2.03, 8.27], [1.07, 0.74, 9.18], [5.53, 3.32, 10.07], [3.3, 2.02, 10.98], [1.08, 0.72, 11.91], [5.54, 3.31, 12.78], [3.28, 2.02, 13.7], [5.55, 3.28, 15.39], [1.09, 0.71, 14.68], [5.61, 3.14, 17.87], [1.16, 0.56, 18.57], [3.35, 1.85, 19.55], [5.62, 3.13, 20.46], [1.16, 0.53, 21.33], [3.39, 1.82, 22.26], [5.62, 3.11, 23.17], [1.16, 0.53, 24.05], [3.4, 1.8, 24.98], [5.52, 5.92, 2.84], [3.29, 4.62, 3.77], [7.75, 7.19, 4.65], [5.52, 5.9, 5.56], [3.3, 4.61, 6.47], [7.75, 7.18, 7.37], [5.53, 5.89, 8.27], [3.3, 4.6, 9.18], [7.75, 7.16, 10.07], [5.53, 5.88, 11.0], [3.31, 4.58, 11.91], [7.75, 7.14, 12.78], [5.54, 5.86, 13.76], [7.77, 7.12, 15.38], [3.31, 4.56, 14.67], [5.58, 5.78, 16.62], [7.83, 7.0, 17.86], [3.38, 4.42, 18.57], [5.62, 5.7, 19.48], [7.83, 6.97, 20.46], [3.4, 4.4, 21.33], [5.62, 5.68, 22.25], [7.84, 6.95, 23.17], [3.39, 4.39, 24.05], [5.63, 5.66, 24.99], [7.74, 2.06, 2.84], [5.52, 0.76, 3.77], [9.98, 3.34, 4.65], [7.75, 2.04, 5.56], [5.52, 0.75, 6.47], [9.98, 3.32, 7.37], [7.76, 2.03, 8.27], [5.53, 0.74, 9.16], [9.99, 3.31, 10.09], [7.76, 2.02, 10.98], [5.54, 0.73, 11.8], [9.99, 3.29, 12.79], [7.8, 2.02, 13.7], [10.0, 3.27, 15.39], [5.54, 0.72, 14.38], [7.8, 1.91, 16.62], [10.06, 3.13, 17.85], [5.62, 0.55, 18.86], [7.88, 1.85, 19.54], [10.07, 3.12, 20.44], [5.62, 0.54, 21.43], [7.85, 1.82, 22.26], [10.08, 3.1, 23.16], [5.62, 0.53, 24.06], [7.86, 1.8, 24.98], [9.97, 5.92, 2.84], [7.75, 4.62, 3.77], [12.2, 7.19, 4.65], [9.98, 5.9, 5.56], [7.75, 4.61, 6.47], [12.21, 7.18, 7.37], [9.98, 5.88, 8.27], [7.76, 4.6, 9.18], [12.22, 7.16, 10.07], [9.99, 5.87, 10.98], [7.76, 4.58, 11.91], [12.23, 7.14, 12.78], [9.99, 5.82, 13.69], [12.23, 7.13, 15.37], [7.77, 4.56, 14.67], [10.03, 5.78, 16.62], [12.3, 6.99, 17.85], [7.84, 4.42, 18.57], [10.07, 5.66, 19.54], [12.31, 6.97, 20.46], [7.84, 4.4, 21.33], [10.08, 5.67, 22.26], [12.32, 6.95, 23.17], [7.85, 4.39, 24.05], [10.08, 5.66, 24.98], [3.35, 1.92, 16.62], [5.57, 0.63, 16.62]], "top_of_the_easiest_route_A": [[3.34, 1.93, 0.01], [1.06, 0.78, 1.22], [5.52, 3.34, 1.92], [5.62, 3.09, 25.91], [1.17, 0.51, 26.6], [5.57, 5.79, 0.01], [3.29, 4.64, 1.22], [7.74, 7.2, 1.92], [7.85, 6.95, 25.91], [3.4, 4.37, 26.6], [7.8, 1.93, 0.01], [5.51, 0.78, 1.22], [9.97, 3.34, 1.92], [10.08, 3.09, 25.91], [5.63, 0.51, 26.6], [10.03, 5.79, 0.01], [7.74, 4.64, 1.22], [12.2, 7.2, 1.92], [12.31, 6.95, 25.91], [7.85, 4.37, 26.6], [3.28, 2.06, 2.84], [1.06, 0.77, 3.77], [5.51, 3.35, 4.65], [3.28, 2.06, 5.55], [1.06, 0.77, 6.46], [5.51, 3.35, 7.36], [3.28, 2.06, 8.28], [1.06, 0.77, 9.2], [5.52, 3.35, 10.06], [3.26, 2.06, 11.02], [1.03, 0.75, 11.94], [5.49, 3.38, 12.66], [5.2, 0.86, 13.97], [5.63, 3.24, 15.2], [1.14, 0.51, 15.88], [3.39, 1.82, 16.74], [5.62, 3.12, 17.77], [1.18, 0.53, 18.62], [3.39, 1.81, 19.52], [5.63, 3.1, 20.46], [1.18, 0.52, 21.35], [3.4, 1.8, 22.27], [5.63, 3.08, 23.17], [1.17, 0.52, 24.05], [3.4, 1.79, 24.98], [5.51, 5.92, 2.84], [3.29, 4.63, 3.77], [7.74, 7.2, 4.65], [5.51, 5.92, 5.55], [3.28, 4.63, 6.47], [7.73, 7.2, 7.36], [5.51, 5.91, 8.27], [3.28, 4.61, 9.19], [7.73, 7.18, 10.06], [5.5, 5.91, 11.0], [3.28, 4.64, 11.93], [7.66, 7.17, 12.64], [5.46, 5.84, 13.9], [7.77, 6.9, 15.18], [3.38, 4.43, 15.86], [5.59, 5.69, 16.83], [7.84, 6.95, 17.76], [3.4, 4.36, 18.62], [5.63, 5.67, 19.56], [7.84, 6.94, 20.46], [3.4, 4.37, 21.35], [5.63, 5.66, 22.28], [7.85, 6.94, 23.17], [3.4, 4.38, 24.05], [5.63, 5.65, 24.98], [7.74, 2.06, 2.84], [5.52, 0.77, 3.77], [9.97, 3.34, 4.65], [7.74, 2.05, 5.55], [5.51, 0.77, 6.45], [9.97, 3.34, 7.37], [7.75, 2.06, 8.27], [5.51, 0.77, 9.11], [9.95, 3.34, 10.07], [7.77, 2.08, 10.98], [5.56, 0.73, 11.64], [9.95, 3.35, 12.67], [7.74, 1.91, 13.91], [10.06, 3.1, 15.15], [5.67, 0.49, 16.23], [7.89, 1.84, 16.85], [10.07, 3.1, 17.74], [5.63, 0.52, 18.73], [7.86, 1.81, 19.55], [10.08, 3.09, 20.45], [5.62, 0.52, 21.37], [7.86, 1.8, 22.27], [10.09, 3.08, 23.17], [5.62, 0.52, 24.05], [7.86, 1.79, 24.98], [9.97, 5.92, 2.84], [7.74, 4.62, 3.77], [12.2, 7.2, 4.65], [9.97, 5.91, 5.55], [7.74, 4.63, 6.47], [12.2, 7.19, 7.37], [9.97, 5.9, 8.27], [7.73, 4.62, 9.19], [12.22, 7.18, 10.06], [9.95, 5.87, 10.98], [7.71, 4.62, 11.98], [12.17, 7.19, 12.66], [10.0, 5.85, 13.9], [12.24, 7.01, 15.14], [7.83, 4.41, 15.86], [10.07, 5.62, 16.84], [12.34, 6.94, 17.77], [7.85, 4.38, 18.64], [10.09, 5.65, 19.55], [12.32, 6.94, 20.45], [7.86, 4.37, 21.36], [10.09, 5.66, 22.27], [12.31, 6.94, 23.17], [7.85, 4.38, 24.05], [10.08, 5.65, 24.98], [3.02, 2.09, 13.68]]}, "run_times": ["search for forms and paths on the learned potential PET-MAD, 13 runs (120 to 129 atoms): 1 to 523 s each on 8 vCPUs (AMD EPYC, AMD EPYC 9755, Intel Xeon).", "search for forms and paths on the learned potential PET-MAD, 3 runs (119 to 121 atoms): 20 to 2,618 s each on 16 vCPUs (AMD EPYC 9755, Intel Xeon).", "force constants on the learned potential PET-MAD, from which DFT's optimiser starts, 4 runs (120 to 121 atoms): 42 to 68 s each on 8 vCPUs (AMD EPYC, AMD EPYC 9755).", "r²SCAN relaxations of forms, paths and saddles in the DFT code, 4 runs (120 to 121 atoms): 23 to 70 s each on one H100.", "r²SCAN single point, with a search for lower electronic states, in the DFT code, 12 runs (120 to 129 atoms): 32 to 53 s each on one H100.", "PBEsol stresses of the perfect crystal, for its lattice, in the DFT code (1 atoms): 5 s on 16 vCPUs (AMD EPYC).", "PBEsol single point, with a search for lower electronic states, in the DFT code, 9 runs (120 to 129 atoms): 19 to 29 s each on one H100.", "RPBE stresses of the perfect crystal, for its lattice, in the DFT code (1 atoms): 4 s on 16 vCPUs (AMD EPYC).", "RPBE single point, with a search for lower electronic states, in the DFT code, 9 runs (120 to 129 atoms): 16 to 24 s each on one H100.", "r²SCAN single point, with a search for lower electronic states, in the DFT code, 2 runs (120 to 128 atoms): 265 to 537 s each on 16 vCPUs (AMD EPYC).", "PBEsol single point, with a search for lower electronic states, in the DFT code, 2 runs (120 to 128 atoms): 143 to 201 s each on 16 vCPUs (AMD EPYC).", "RPBE single point, with a search for lower electronic states, in the DFT code, 2 runs (120 to 128 atoms): 108 to 193 s each on 16 vCPUs (AMD EPYC).", "r²SCAN relaxations of forms, paths and saddles in the DFT code, 7 runs (127 to 129 atoms): 489 to 1,175 s each on 8 vCPUs (AMD EPYC 9755)."]}